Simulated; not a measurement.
{"formula": "CuRuF7", "space_group": "Imma", "property": "surface energy and band edges", "of": {"face": "(1 2 1)", "terminations": ["Cu, with F at 0.11 Å beneath it as cut", "F, with F at 0.29 Å and F at 0.52 Å beneath it as cut"]}, "method": {"name": "r²SCAN on a slab", "program": "dft"}, "notes": ["The cut breaks 6.9 Cu–F (1.84 to 2.11 Å) bonds per nm², for the two new faces together.", "The slab's two sides differ, so its energy and stress are their means, and any pair of numbers is in the order of the terminations.", "The slab is bare and stoichiometric. A learned potential (PET-OMat) chose its cut.", "The remaining notes are on the crystal's structure and ground state.", "r²SCAN can choose the wrong magnetic order, or give one to a crystal that really has none."], "caution": "Some of these results are doubtful; see the notes after them.", "values": {"mean_surface_energy_J_per_m2": null, "ionisation_energy_eV": null, "electron_affinity_eV": null}, "structure": {"cell": {"a": 7.013, "b": 11.051, "c": 6.851}, "sites": [["Cu", "4c", 0.25, 0.25, 0.25], ["Ru", "4a", 0, 0, 0], ["F", "4e", 0, 0.25, 0.3334], ["F", "8h", 0, 0.0315, 0.7361], ["F", "16j", 0.1894, 0.1193, 0.0385]], "relaxed_in": "r²SCAN", "starting_structure": "a guess, made by putting other elements into another crystal's structure, and relaxing or resizing it with learned potentials", "slab": {"atoms": 90, "thickness_A": 18.2, "surface_cell": {"a": 7.42, "b": 9.8, "gamma": 88.7}}}, "ground_state": {"method": "r²SCAN", "program": "dft", "energy_above_hull_meV_per_atom": 0, "magnetic_order": "antiferromagnetic"}, "notes_on_the_results": {"notes": ["As cut, the slab has an electric field inside, from a polar cut or from charge that passes between its sides, and it wasn't relaxed. Another termination of this face needn't have one. Such a field tilts a slab's levels, and makes its energy depend on its thickness. So its figures are unreliable, and none is given as a value.", "The remaining notes are on the crystal's structure and ground state.", "In its magnetic order, a distortion strains the crystal by up to 0.7% and shifts atoms by up to 0.03 Å, which is averaged out in the structure that is given.", "Without a U, the gap in r²SCAN of a compound with moments on an open d shell can be several times too narrow.", "The ground state leaves out spin–orbit coupling, which is strong on Ru, and can change or remove the moments, and with them the order and any gap."], "on_the_method": {"known_error": "None applies, since it gives no value."}}, "run_times": {"this_property": ["The learned potential PET-OMat, first guess at the structure, which DFT may not use (18 atoms): 15 s on 4 vCPUs (Intel Xeon).", "The learned potential PET-OMat, screening and relaxations of candidate slabs, 7 runs: from 66 s (at most 96 atoms, 1 face) to 6.7 min (at most 96 atoms, 12 faces) on 16 vCPUs, summing to 17 min.", "r²SCAN single point, 32 runs (spin-polarised): from 9 s (18 atoms, 45 k-points) to 39 min (90 atoms, 64 k-points, cell with vacuum) on 16 vCPUs, summing to 3.9 h.", "r²SCAN single point (108 atoms, 40 k-points, spin-polarised, cell with vacuum): 16 min on 32 vCPUs (Intel Xeon).", "r²SCAN relaxation in a fixed cell, 2 runs (9 k-points, spin-polarised, cell with vacuum): 3.4 min (54 atoms, 11 steps) and 8.3 min (90 atoms, 8 steps) on 16 vCPUs (Intel Xeon).", "r²SCAN single point with band energies (90 atoms, 16 k-points, bands at 20 k-points, spin-polarised, cell with vacuum): 7.1 min on 16 vCPUs (Intel Xeon).", "r²SCAN single point with band energies (18 atoms, 3×3×3 k-mesh, bands at 1 k-point, spin-polarised): 35 s on 4 vCPUs (Intel Xeon).", "HSE06 single point with band energies (18 atoms, 3×3×3 k-mesh, bands at 4 k-points, spin-polarised): 67 s on 16 vCPUs (Intel Xeon).", "HSE06 single point (54 atoms, 9 k-points, spin-polarised, cell with vacuum): 6.4 min on 16 vCPUs (Intel Xeon).", "Together these used 82 vCPU-hours.", "These runs were for 9 cuts of its faces together."]}}